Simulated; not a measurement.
{"series": "The midpoint of the slip by 1/6[1 1 -2] on (1 1 1) in fcc Al with a guest on a twelfth of the sites of Al", "what_changes": "the guest", "about": "These values are gathered from the members' own records, and the series may have further members that aren't given here. A pair of members is compared in the methods that have both. The methods disagree on it if two put it in opposite orders, each by more than any stated margin, and it's otherwise too close to tell if one is within that margin. Signs are counted likewise. A percentage is null where the mean size is within the margin. Agreement between methods doesn't show that they're right.", "quantities": [{"quantity": "the fault's energy, in mJ/m²", "methods_and_checks": ["r²SCAN relaxed a member in the DFT code, with plane waves and PAW, and any other functional is a single point on that structure, scaled to its own volume but for HSE06 and TASK. The energy of slip hasn't been checked against measurements."], "members": [{"member": "none", "r2SCAN": 209.0, "PBEsol": 162.0, "RPBE": 147.0}, {"member": "Li", "note": "Its 3 quasirandom cells span 2.5 mJ/m².", "r2SCAN": 189.0, "PBEsol": 160.0, "RPBE": 146.0}, {"member": "Mg", "note": "Its 3 quasirandom cells span 0.1 mJ/m².", "r2SCAN": 192.0, "PBEsol": 152.0, "RPBE": 136.0}, {"member": "Si", "note": "Its 3 quasirandom cells span 3.8 mJ/m².", "r2SCAN": 171.0, "PBEsol": 134.0, "RPBE": 120.0}, {"member": "Cu", "note": "Its 3 quasirandom cells span 1.8 mJ/m².", "r2SCAN": 200.0, "PBEsol": 163.0, "RPBE": 151.0}, {"member": "Zn", "note": "Its 3 quasirandom cells span 0.3 mJ/m².", "r2SCAN": 208.0, "PBEsol": 161.0, "RPBE": 143.0}, {"member": "Ga", "note": "Its 3 quasirandom cells span 0.2 mJ/m².", "r2SCAN": 186.0, "PBEsol": 144.0, "RPBE": 128.0}, {"member": "Ge", "note": "Its 3 quasirandom cells span 2.3 mJ/m².", "r2SCAN": 163.0, "PBEsol": 128.0, "RPBE": 114.0}, {"member": "Ag", "note": "Its 3 quasirandom cells span 2.0 mJ/m².", "r2SCAN": 198.0, "PBEsol": 163.0, "RPBE": 144.0}], "agreement": {"margin": 3.0, "all methods": {"on_each_member's_sign": {"agree": 9, "disagree": 0}, "on_each_pair's_order": {"agree": 24, "disagree": 2, "too_close_to_tell": 10}}, "PBEsol against r2SCAN": {"on_each_member's_sign": {"agree": 9, "disagree": 0}, "on_each_pair's_order": {"agree": 24, "disagree": 0, "too_close_to_tell": 12}, "mean_difference": -38.8, "mean_absolute_difference_as_percent_of_the_mean_size": 20.3, "mean_absolute_difference_in_changes_between_members_as_percent_of_their_mean_size": 37.7}, "RPBE against r2SCAN": {"on_each_member's_sign": {"agree": 9, "disagree": 0}, "on_each_pair's_order": {"agree": 25, "disagree": 2, "too_close_to_tell": 9}, "mean_difference": -54.1, "mean_absolute_difference_as_percent_of_the_mean_size": 28.4, "mean_absolute_difference_in_changes_between_members_as_percent_of_their_mean_size": 45.2}}}]}